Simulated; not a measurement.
{"property": "segregation of a dopant, solute or vacancy to a planar fault", "host": "Ta", "host_structure": "bcc", "fault": "coherent twin boundary on (1 1 2)", "guest": "Cd on a site of Ta", "series": ["Guests on sites of Ta at the coherent twin boundary on (1 1 2) in bcc Ta"], "definition": "A segregation energy is that of the cell with the guest at a site, less that with it at the reference, 8.8 Å from the fault's middle. A negative one means that the fault binds the guest. The crystal is mirrored across the boundary. As the clean fault relaxed, its two sides moved 0.5 Å sideways from the ideal structure's.", "method": "r²SCAN, with plane waves and PAW, in a fixed periodic cell of 156 sites, in which the faults lie 18 Å apart and the guest 9.3 Å from its images. The learned potential PET-MAD, which knows no charge, relaxed 15 starts, with the guest or its neighbours pushed off each site. r²SCAN relaxed every atom, from each ideal site, keeping each start's symmetry, with each grain's centre held sideways. The plane waves faded out smoothly about a cutoff of 390 eV, with Gaussian smearing of 0.2 eV, and energies are taken to zero width. It was relaxed on 4×4×1 k-points, and its energy is on 7×6×2 (generalised). The DFT code's search for lower electronic states ran on each final structure, on the coarser mesh, and included magnetic ones. PBEsol and RPBE repeated the main sites as single points on r²SCAN's structures, at 300 and 300 eV. The structures were scaled by 0.993 for PBEsol and 1.010 for RPBE, which brings the pure host to that functional's own volume. There is no spin–orbit coupling, and no vibration or temperature. Neighbours are listed out to 3.49 Å, or to 1.22 times the nearest one's distance if that is more.", "known_errors": "These segregation energies haven't been checked against measurements. Wider or longer cells, or denser k-meshes, moved the energies of ten substitutional solutes in nonmagnetic elemental metals by 0.005 eV (5%) on average, and at most by 0.02. Larger cells weren't tried in compounds. A search with three times the starts and no symmetry changed one of 13 cases drawn at random, none of them an interstitial, by over 0.01 eV. That was Ni in TiN, by 0.06, which can leave its site in several directions. A metal's expansion is an estimate, corrected by the finer mesh's stress and a guessed stiffness, and can differ by 0.05 Å from its relaxed structure's.", "segregation_energy_on_the_site_nearest_the_fault's_middle_eV": {"r2SCAN": -0.006, "PBEsol": -0.053, "RPBE": -0.026}, "agreement": "A method is within 0.01 of zero, so the sign is unsure. They span 0.047, or 166% of their mean size.", "sites": [{"height_ang": -0.67, "segregation_energy_eV": {"r2SCAN": -0.006, "PBEsol": -0.053, "RPBE": -0.026}, "r2SCAN": {"without_the_guest": {"neighbours_ang": "1 Ta at 2.810, 2 Ta at 2.856, 2 Ta at 2.862, 1 Ta at 2.909, 4 Ta at 3.054, 1 Ta at 3.258, 2 Ta at 3.385", "bader_charge_e": 0.02}, "neighbours_ang": "1 Ta at 2.902, 2 Ta at 2.909, 1 Ta at 2.917, 2 Ta at 2.942, 2 Ta at 3.078, 2 Ta at 3.096, 1 Ta at 3.228, 2 Ta at 3.369", "move_off_the_site_ang": 0.05, "bader_charge_e": -0.69, "segregation_on_the_coarser_mesh_eV": 0.009}}, {"height_ang": -2.08, "segregation_energy_eV": {"r2SCAN": 0.121, "PBEsol": 0.097, "RPBE": 0.092}, "r2SCAN": {"without_the_guest": {"neighbours_ang": "1 Ta at 2.810, 1 Ta at 2.824, 2 Ta at 2.843, 2 Ta at 2.856, 2 Ta at 2.862, 1 Ta at 3.281, 2 Ta at 3.289, 2 Ta at 3.385", "bader_charge_e": -0.04}, "neighbours_ang": "2 Ta at 2.897, 2 Ta at 2.905, 1 Ta at 2.910, 1 Ta at 2.920, 2 Ta at 2.936, 1 Ta at 3.243, 2 Ta at 3.288, 2 Ta at 3.399", "move_off_the_site_ang": 0.06, "bader_charge_e": -0.71, "segregation_on_the_coarser_mesh_eV": 0.137}}, {"height_ang": -3.38, "segregation_energy_eV": {"r2SCAN": 0.12}, "r2SCAN": {"without_the_guest": {"neighbours_ang": "2 Ta at 2.843, 3 Ta at 2.862, 2 Ta at 2.868, 1 Ta at 2.909, 1 Ta at 3.258, 2 Ta at 3.289, 2 Ta at 3.301, 1 Ta at 3.318", "bader_charge_e": 0.02}, "neighbours_ang": "3 Ta at 2.919, 3 Ta at 2.940, 1 Ta at 2.950, 1 Ta at 2.989, 3 Ta at 3.269, 2 Ta at 3.322, 1 Ta at 3.327", "move_off_the_site_ang": 0.02, "bader_charge_e": -0.7, "segregation_on_the_coarser_mesh_eV": 0.131}}, {"height_ang": -7.44, "segregation_energy_eV": {"r2SCAN": -0.021}, "r2SCAN": {"without_the_guest": {"neighbours_ang": "7 Ta at 2.862, 1 Ta at 2.866, 3 Ta at 3.302, 3 Ta at 3.309", "bader_charge_e": 0.0}, "neighbours_ang": "5 Ta at 2.937, 3 Ta at 2.942, 5 Ta at 3.314, 1 Ta at 3.322", "move_off_the_site_ang": 0.0, "bader_charge_e": -0.72, "segregation_on_the_coarser_mesh_eV": -0.017}}, {"height_ang": -8.79, "role": "the reference", "stands_at_eV": 0.0, "r2SCAN": {"without_the_guest": {"neighbours_ang": "8 Ta at 2.862, 6 Ta at 3.307", "bader_charge_e": 0.0}, "neighbours_ang": "8 Ta at 2.939, 6 Ta at 3.315", "move_off_the_site_ang": 0.0, "bader_charge_e": -0.72}}], "relaxation_volume_at_the_reference_from_the_cell's_pressure_r2SCAN_ang3": 1.6, "clean_fault_r2SCAN": {"energy_mJ_per_m2": 255, "expansion_along_the_normal_ang": 0.04, "volume_for_each_site_ang3": 18.09}, "perfect_crystal_r2SCAN": {"space_group": "Im-3m (229)", "unstrained_cell_to_which_the_indices_refer": {"a_ang": 3.305, "b_ang": 3.305, "c_ang": 3.305, "alpha": 90.0, "beta": 90.0, "gamma": 90.0}, "bulk_modulus_at_fixed_shape_and_sites_GPa": 200}, "structures_r2SCAN": {"about": "The atoms are those nearest the guest, in Å from it, with z along the fault's normal.", "cell_ang": [[0.0, -9.348, 0.0], [8.587, 4.674, 0.0], [0.0, 0.0, 35.15]], "at_a_height_of_-0.67_ang": ["Cd 0.000 0.000 0.000", "Ta -0.565 0.000 2.847", "Ta 0.883 -2.394 -1.397", "Ta 0.883 2.394 -1.397", "Ta -2.917 0.000 0.038", "Ta 2.939 0.000 0.092", "Ta -1.063 0.000 -2.745", "Ta -1.436 2.329 1.409", "Ta -1.436 -2.329 1.409", "Ta 1.463 -2.342 1.400", "Ta 1.463 2.342 1.400", "Ta 1.836 0.000 -2.655", "Ta -1.997 2.348 -1.360", "Ta -1.997 -2.348 -1.360", "Ta 2.316 0.000 2.836", "Ta -3.414 0.000 2.797", "Ta 3.722 -2.334 -1.337", "Ta 3.722 2.334 -1.337", "Ta -0.081 -2.341 -4.024", "Ta -0.081 2.341 -4.024", "Ta 0.010 4.674 0.060", "Ta -3.893 0.000 -2.665", "Ta 0.381 -2.334 4.101", "Ta 0.381 2.334 4.101", "Ta -4.279 2.332 1.409", "Ta -4.279 -2.332 1.409"], "at_the_reference": ["Cd 0.000 0.000 0.000", "Ta 0.980 -2.397 -1.388", "Ta 2.938 0.000 0.000", "Ta -0.980 2.397 1.388", "Ta 0.980 2.397 -1.388", "Ta -2.938 0.000 0.000", "Ta -0.980 -2.397 1.388", "Ta 0.977 0.000 2.773", "Ta -0.977 0.000 -2.773", "Ta 1.911 0.000 -2.706", "Ta -1.911 0.000 2.706", "Ta 1.919 -2.341 1.355", "Ta -1.919 2.341 -1.355", "Ta 1.919 2.341 1.355", "Ta -1.919 -2.341 -1.355", "Ta 3.810 0.000 2.697", "Ta -3.810 0.000 -2.697", "Ta 0.000 -4.674 0.000", "Ta -3.818 2.340 1.343", "Ta 3.818 -2.340 -1.343", "Ta -3.818 -2.340 1.343", "Ta 3.818 2.340 -1.343", "Ta 0.007 -2.339 4.049", "Ta -0.007 -2.339 -4.049", "Ta 0.007 2.339 4.049", "Ta -0.007 2.339 -4.049"]}, "run_times": ["r²SCAN relaxation of the perfect crystal, in the DFT code (1 atoms): 18 s on 8 vCPUs (AMD EPYC).", "a search of a boundary's structures on the learned potential PET-MAD (26 atoms): 58 s on 16 vCPUs (AMD EPYC).", "r²SCAN relaxation of a fault, with single points of it and of the perfect crystal, in the DFT code, in which at least one calculation stopped for want of memory (26 atoms): 2,275 s on 16 vCPUs (AMD EPYC).", "a search of a guest's sites and forms on the learned potential PET-MAD (156 atoms): 37 s on 16 vCPUs (Intel Xeon).", "r²SCAN runs of the wide cell without a guest, in the DFT code, 2 runs (156 atoms): 274 to 1,662 s each on 16 vCPUs (AMD EPYC).", "r²SCAN relaxation and single point of a guest at one site, in the DFT code, 5 runs (156 atoms): 1,938 to 4,712 s each on 32 vCPUs (AMD EPYC, AMD EPYC 9755, Intel Xeon).", "PBEsol search for the perfect crystal's volume, in the DFT code (1 atoms): 7 s on 8 vCPUs (AMD EPYC).", "PBEsol single points on r²SCAN's structures, in the DFT code, 3 runs (156 atoms): 1,615 to 3,480 s each on 16 vCPUs (Intel Xeon, Intel Xeon 6975P-C).", "RPBE search for the perfect crystal's volume, in the DFT code (1 atoms): 6 s on 8 vCPUs (AMD EPYC).", "RPBE single points on r²SCAN's structures, in the DFT code, 3 runs (156 atoms): 1,881 to 3,744 s each on 16 vCPUs (AMD EPYC, Intel Xeon, Intel Xeon 6975P-C)."]}